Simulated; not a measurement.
{"formula": "Ra2SbCl", "space_group": "R-3m", "property": "effective masses", "method": {"name": "r²SCAN+rVV10 without spin–orbit coupling or phonons, as the bare bands' conductivity masses, averaged over each edge's carriers at 300 K", "program": "The DFT code and BoltzTraP2 26.3.1", "known_error": "In our tests against HSE06 with spin–orbit coupling, r²SCAN's mean masses were 8% off for the electrons of 12 semiconductors and 13% off for the holes of nine, which were mostly too light."}, "notes": ["A carrier's mass is the harmonic mean over directions.", "The distance to the next band is the least at one k-point, among the states within 0.1 eV of the edge.", "Spin–orbit coupling on its heavy atoms can change the masses markedly.", "Spin–orbit coupling splits a degenerate valence top, and can make the holes' density-of-states mass lighter.", "Coordinates of k are in the reciprocal axes of the conventional cell.", "The remaining notes are on the crystal's structure and ground state.", "Nearly all the compounds of Ra from which the hull is built are copies of like elements' compounds, so a missing competing phase is likelier than usual.", "The gap in r²SCAN+rVV10 is typically 20 to 30% too narrow, by our tests.", "With spin–orbit coupling a gap in r²SCAN+rVV10 is usually too narrow, so it needn't be nearer the real one than the gap without."], "values": {"electron_mass_mₑ": 0.43, "electron_masses_by_direction_mₑ": {"in the ab plane": 0.45, "along c": 0.4}, "electron_density_of_states_mass_mₑ": 1.0, "effective_density_of_conduction_states_at_300_K_per_cm3": 2.6e+19, "conduction_bottom_at": "zone-boundary point k = (0, 0.5, 1)", "distance_to_the_next_conduction_band_eV": 1.92, "hole_mass_mₑ": 2.8, "hole_masses_by_direction_mₑ": {"in the ab plane": 2.2, "along c": 7.3}, "hole_density_of_states_mass_mₑ": 11, "effective_density_of_valence_states_at_300_K_per_cm3": 9.4e+20, "valence_top_at": "Γ", "distance_to_the_next_valence_band_eV": 0.0}, "structure": {"cell": {"a": 5.156, "c": 22.005}, "sites": [["Ra", "6c", 0, 0, 0.2493], ["Sb", "3a", 0, 0, 0], ["Cl", "3b", 0, 0, 0.5]], "relaxed_in": "r²SCAN+rVV10", "starting_structure": "a guess, made by putting other elements into a structure that a learned potential had relaxed, and scaling its cell"}, "ground_state": {"method": "r²SCAN+rVV10", "program": "dft", "energy_above_hull_meV_per_atom": 39, "magnetic_order": "none"}, "notes_on_the_results": {"notes": ["Two bands meet at the valence top, to within 5 meV."]}, "run_times": {"this_property": ["r²SCAN+rVV10 single point with band energies, 2 runs (4 atoms, 49 k-points): 19 s (bands at 40 k-points) and 30 s (bands at 139 k-points) on 4 vCPUs (Intel Xeon).", "r²SCAN+rVV10 single point with band energies, 4 runs (4 atoms, 49 k-points): from 8 s (bands at 257 k-points) to 17 s (bands at 320 k-points) on 16 vCPUs (Intel Xeon), summing to 48 s.", "BoltzTraP2, band interpolation and Boltzmann transport (4 atoms, 3 bands, 660 irreducible k-points): 21 s on 4 vCPUs (AMD EPYC).", "Together these used 17 vCPU-minutes."]}}